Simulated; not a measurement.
{"title": "K dissolved in tetragonal Mo₂N", "series": ["Guests in tetragonal Mo₂N, on the Mo site", "K in conducting nitrides, on a metal's site"], "method": "Plane-wave PAW DFT in our DFT code, in a neutral periodic cell of the ideal crystal, of fixed size, at 0 K, with no zero-point energy or spin–orbit coupling. The learned potential PET-OMat-S 1.0 proposed starting structures, and gives none of the values. r²SCAN relaxed them with quicker settings: a 2×2×2 k-mesh, a smearing of 0.2 eV, coarser grids, larger cores for a host's late metals, and plane waves that fade out around 390 eV. r²SCAN's energies are single points at those structures, on a 6×6×6 mesh (interpolated from a coarser one) with that cutoff at 510 eV and a search for lower electronic and magnetic states, and are extrapolated from a smearing of 0.1 eV to none. PBEsol, RPBE and optB86b-vdW gave single points on the coarse mesh, with spin only where r²SCAN has moments and with those structures stretched to each one's own lattice, and take r²SCAN's correction for the mesh.", "definitions": "A solution energy is that of putting one guest atom in the crystal, and is positive where that costs energy. The guest comes from body-centred cubic K. A removed host atom joins its own pure element (body-centred cubic Mo; N₂ gas), so energies for different sites aren't for one equilibrium. A relaxation volume is by how much the defect would swell the crystal at a fixed shape (which the bulk modulus also assumes), from the cell's pressure. The strain energy is roughly what that swelling would take off the solution energy, and hasn't been taken off.", "known_errors": "These solution energies haven't been checked against measurements. In tests, a final mesh 1.6 times as dense moved 9 solution energies by 0.03 eV on average (0.9% of their size, and 0.06 eV at most). Cells of twice the size moved 15 solution energies by 0.05 eV on average (1.4% of their size, and 0.19 eV at most). VASP in our DFT code's place moved 9 solution energies by 0.01 eV on average (0.3% of their size, and 0.03 eV at most).", "doubts": ["Some of these results are doubtful; see the notes after them."], "host": {"name": "tetragonal Mo₂N", "structure": "β-Mo₂N type, which is rock salt with ordered vacancies on half the nitrogen sites", "space_group": "I4_1/amd (141)", "r²SCAN lattice constants, Å": [4.254, 4.254, 7.929], "r²SCAN bulk modulus, GPa": 318, "supercell": "96 sites, at least 11.63 Å from their images", "formation energy, eV per atom": {"r²SCAN": -0.32, "PBEsol": -0.41, "RPBE": -0.14, "optB86b-vdW": -0.39}, "r²SCAN mean Bader charges, e": {"Mo": 0.79, "N": -1.57}}, "sites": {"on the Mo site": {"solution energy, eV": {"against pure Mo": {"r²SCAN": 2.87, "PBEsol": 3.21, "RPBE": 3.15, "optB86b-vdW": 2.92}}, "agreement": "r²SCAN, PBEsol, RPBE and optB86b-vdW put it from 2.87 to 3.21 eV, a spread of 12% of r²SCAN's value.", "in r²SCAN": {"guest's nearest atoms' distances, Å": {"N": [2.33, 2.33, 2.38], "Mo": [2.87, 2.87, 2.91, 2.92]}, "guest's Bader charge, e": 0.57, "guest's Bader volume, Å³": 12.6, "guest's moment, μB": 0.0, "relaxation volume, Å³": 10.1, "those distances in the perfect crystal, Å": {"N": [2.09, 2.13, 2.13]}, "guest's distance from the site, Å": 0.3, "largest move of a host atom, Å": 0.33, "strain energy of the fixed cell, eV": 0.09, "atoms around the guest (x y z from it, Å)": "N 0.00 -2.29 0.40; N 0.00 2.29 0.41; N 0.00 0.00 2.38; Mo 0.00 2.28 -1.75; Mo 0.00 -2.28 -1.75; Mo -2.37 0.00 -1.69; Mo 2.38 0.00 -1.69; Mo -2.11 2.29 0.60; Mo -2.12 -2.29 0.60; Mo 2.12 2.28 0.60; Mo 2.12 -2.28 0.60; Mo -2.08 0.00 2.43; Mo 2.08 0.00 2.43; Mo 0.00 -2.14 2.48; Mo 0.00 2.14 2.49; N -2.09 2.06 -1.48; N -2.09 -2.06 -1.48; N 2.10 2.06 -1.48; N 2.10 -2.06 -1.48; Mo 0.00 0.00 -3.47"}}}, "notes_on_the_results": {"doubts": ["With the quicker settings the perfect supercell distorts by itself, and gains 0.18 eV. Its defects may distort it differently, so their energies are uncertain by about that much.", "In r²SCAN this ideal crystal would gain by forming vacancies at any chemical potentials, so a real one probably differs from it, and nothing is given for an equilibrium."]}, "run_times": ["r²SCAN relaxation of the perfect supercell, in our DFT code (96 atoms): 57 s on 16 vCPUs (AMD EPYC).", "r²SCAN single points at the full cutoff, on the fine mesh with a search for lower electronic states, and on the coarse mesh, in our DFT code (96 atoms): 766 s on 16 vCPUs (AMD EPYC).", "single points in PBEsol, RPBE, optB86b-vdW, in our DFT code (96 atoms): 130 s on 8 vCPUs (AMD EPYC).", "relaxations of a reference crystal or molecule in each functional, in our DFT code, 8 runs (1 to 6 atoms): 6 to 93 s each on 8 vCPUs (AMD EPYC).", "a search for single sites' forms with the learned potential PET-OMat-S 1.0, which only proposes structures (96 atoms): 55 s on 4 vCPUs (AMD EPYC).", "r²SCAN relaxations of one site, in our DFT code (96 atoms): 86 s on 8 vCPUs (AMD EPYC 9755).", "r²SCAN single points at the full cutoff, on the fine mesh with a search for lower electronic states, and on the coarse mesh, in our DFT code (96 atoms): 44 s on one H100.", "single points in PBEsol, RPBE, optB86b-vdW, in our DFT code (96 atoms): 10 s on one H100."]}